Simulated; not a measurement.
{"series": "Selective deposition: HfCl₄ [hafnium tetrachloride] on a layer of each inhibitor on hydroxylated monoclinic HfO₂(-111), with 2.3 terminal OH and 2.3 bridging OH per nm²", "what_changes": "the inhibitor", "about": "These values are gathered from the members' own records, and the series may have further members that aren't given here. A pair of members is compared in the methods that have both. The methods disagree on it if two put it in opposite orders, each by more than any stated margin, and it's otherwise too close to tell if one is within that margin. Signs are counted likewise. A percentage is null where the mean size is within the margin. Agreement between methods doesn't show that they're right.", "quantities": [{"quantity": "the whole precursor's adsorption energy on the full layer, in eV", "methods_and_checks": ["Plane-wave PAW DFT on slabs in the DFT code. Learned potentials proposed the structures, r²SCAN+rVV10 converged them, and any other method is a single point on those. Energies have no zero-point terms. Each member has the fastest of its searched reactions, by transition-state theory at 250 °C and 10 Pa, so the sort can change along the series. A product can fall back until its by-product leaves, or until a further step uses it up, which is assumed to take a second. An H atom that splits off an arriving molecule on a metal is assumed not to return. The layer is one packing in a small periodic cell, on an ideal slab, and a missing molecule repeats in every cell. A real layer has a range of gaps, and boundaries and dirt, and can spread aside to make room. A co-reactant can also change it, as by hydrolysing a silane's remaining ligands. So these numbers don't say whether a real film grows. No barrier in a layer has been checked against a measurement. Forty cases on layers were searched again, from another seed and with twice the effort. In r²SCAN+rVV10, 76 bound states moved by 0.06 eV on average (5% of the binding), and three were lower by 0.2 to 0.9 eV. 126 reactions' tops moved by 0.15 eV (13% of their mean distance from the gas's level): 12 were lower by 0.2 to 1.3 eV, and 14 higher by 0.2 to 1.0. So the fastest rate at 250 °C moved over a hundredfold on 17 of 75 faces. Both searches share their potentials and their rules for sites, and can miss the same path. These are calculated steps on ideal slabs, and no forecast of whether or where a film grows, even where the methods agree. A rule that we built on such steps called 22 of 50 published cases of selective deposition rightly (44%), where always saying “no selectivity” gets 25."], "members": [{"member": "BuSH [butanethiol]", "note": "It binds more strongly beyond a barrier to its entry.", "r²SCAN+rVV10": -1.07, "rev-vdW-DF2": -0.82, "optB88-vdW": -1.08, "HSE06-D3(BJ)": -1.33, "ωB97M-V": -1.25}, {"member": "SiMe₃(NMe₂) [(dimethylamino)trimethylsilane]", "r²SCAN+rVV10": -0.34, "rev-vdW-DF2": -0.28, "optB88-vdW": -0.43, "HSE06-D3(BJ)": -0.45, "ωB97M-V": -0.4}, {"member": "aniline", "r²SCAN+rVV10": -0.37, "rev-vdW-DF2": -0.3, "optB88-vdW": -0.46, "HSE06-D3(BJ)": -0.46, "ωB97M-V": -0.44}], "agreement": {"margin": 0.1, "all methods": {"on_each_member's_sign": {"agree": 3, "disagree": 0}, "on_each_pair's_order": {"agree": 2, "disagree": 0, "too_close_to_tell": 1}}, "rev-vdW-DF2 against r²SCAN+rVV10": {"on_each_member's_sign": {"agree": 3, "disagree": 0}, "on_each_pair's_order": {"agree": 2, "disagree": 0, "too_close_to_tell": 1}, "mean_difference": 0.127, "mean_absolute_difference_as_percent_of_the_mean_size": 21.3, "mean_absolute_difference_in_changes_between_members_as_percent_of_their_mean_size": 26.0}, "optB88-vdW against r²SCAN+rVV10": {"on_each_member's_sign": {"agree": 3, "disagree": 0}, "on_each_pair's_order": {"agree": 2, "disagree": 0, "too_close_to_tell": 1}, "mean_difference": -0.0633, "mean_absolute_difference_as_percent_of_the_mean_size": 10.7, "mean_absolute_difference_in_changes_between_members_as_percent_of_their_mean_size": 11.0}, "HSE06-D3(BJ) against r²SCAN+rVV10": {"on_each_member's_sign": {"agree": 3, "disagree": 0}, "on_each_pair's_order": {"agree": 2, "disagree": 0, "too_close_to_tell": 1}, "mean_difference": -0.153, "mean_absolute_difference_as_percent_of_the_mean_size": 25.8, "mean_absolute_difference_in_changes_between_members_as_percent_of_their_mean_size": 23.3}, "ωB97M-V against r²SCAN+rVV10": {"on_each_member's_sign": {"agree": 3, "disagree": 0}, "on_each_pair's_order": {"agree": 2, "disagree": 0, "too_close_to_tell": 1}, "mean_difference": -0.103, "mean_absolute_difference_as_percent_of_the_mean_size": 17.4, "mean_absolute_difference_in_changes_between_members_as_percent_of_their_mean_size": 16.4}}}, {"quantity": "the energy of the fastest reaction's top on the full layer, from the reactants, in eV"}, {"quantity": "the whole precursor's adsorption energy on the layer with one molecule missing, in eV", "methods_and_checks": ["Plane-wave PAW DFT on slabs in the DFT code. Learned potentials proposed the structures, r²SCAN+rVV10 converged them, and any other method is a single point on those. Energies have no zero-point terms. Each member has the fastest of its searched reactions, by transition-state theory at 250 °C and 10 Pa, so the sort can change along the series. A product can fall back until its by-product leaves, or until a further step uses it up, which is assumed to take a second. An H atom that splits off an arriving molecule on a metal is assumed not to return. The layer is one packing in a small periodic cell, on an ideal slab, and a missing molecule repeats in every cell. A real layer has a range of gaps, and boundaries and dirt, and can spread aside to make room. A co-reactant can also change it, as by hydrolysing a silane's remaining ligands. So these numbers don't say whether a real film grows. No barrier in a layer has been checked against a measurement. Forty cases on layers were searched again, from another seed and with twice the effort. In r²SCAN+rVV10, 76 bound states moved by 0.06 eV on average (5% of the binding), and three were lower by 0.2 to 0.9 eV. 126 reactions' tops moved by 0.15 eV (13% of their mean distance from the gas's level): 12 were lower by 0.2 to 1.3 eV, and 14 higher by 0.2 to 1.0. So the fastest rate at 250 °C moved over a hundredfold on 17 of 75 faces. Both searches share their potentials and their rules for sites, and can miss the same path. These are calculated steps on ideal slabs, and no forecast of whether or where a film grows, even where the methods agree. A rule that we built on such steps called 22 of 50 published cases of selective deposition rightly (44%), where always saying “no selectivity” gets 25."], "members": [{"member": "BuSH [butanethiol]", "r²SCAN+rVV10": -2.05, "rev-vdW-DF2": -1.65, "optB88-vdW": -1.85, "HSE06-D3(BJ)": -2.37, "ωB97M-V": -2.22}, {"member": "SiMe₃(NMe₂) [(dimethylamino)trimethylsilane]", "r²SCAN+rVV10": -2.54, "rev-vdW-DF2": -1.97, "optB88-vdW": -2.23, "HSE06-D3(BJ)": -2.81, "ωB97M-V": -2.75}, {"member": "aniline", "r²SCAN+rVV10": -0.68, "rev-vdW-DF2": -0.54, "optB88-vdW": -0.75, "HSE06-D3(BJ)": -0.79, "ωB97M-V": -0.76}], "agreement": {"margin": 0.1, "all methods": {"on_each_member's_sign": {"agree": 3, "disagree": 0}, "on_each_pair's_order": {"agree": 3, "disagree": 0}}, "rev-vdW-DF2 against r²SCAN+rVV10": {"on_each_member's_sign": {"agree": 3, "disagree": 0}, "on_each_pair's_order": {"agree": 3, "disagree": 0}, "mean_difference": 0.37, "mean_absolute_difference_as_percent_of_the_mean_size": 21.1, "mean_absolute_difference_in_changes_between_members_as_percent_of_their_mean_size": 23.1}, "optB88-vdW against r²SCAN+rVV10": {"on_each_member's_sign": {"agree": 3, "disagree": 0}, "on_each_pair's_order": {"agree": 3, "disagree": 0}, "mean_difference": 0.147, "mean_absolute_difference_as_percent_of_the_mean_size": 11.0, "mean_absolute_difference_in_changes_between_members_as_percent_of_their_mean_size": 20.4}, "HSE06-D3(BJ) against r²SCAN+rVV10": {"on_each_member's_sign": {"agree": 3, "disagree": 0}, "on_each_pair's_order": {"agree": 3, "disagree": 0}, "mean_difference": -0.233, "mean_absolute_difference_as_percent_of_the_mean_size": 13.3, "mean_absolute_difference_in_changes_between_members_as_percent_of_their_mean_size": 11.3}, "ωB97M-V against r²SCAN+rVV10": {"on_each_member's_sign": {"agree": 3, "disagree": 0}, "on_each_pair's_order": {"agree": 3, "disagree": 0}, "mean_difference": -0.153, "mean_absolute_difference_as_percent_of_the_mean_size": 8.7, "mean_absolute_difference_in_changes_between_members_as_percent_of_their_mean_size": 7.0}}}, {"quantity": "the energy of the fastest reaction's top on the layer with one molecule missing, from the reactants, in eV"}]}